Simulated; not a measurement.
{"property": "segregation of a dopant, solute or vacancy to a planar fault", "host": "Nb", "host_structure": "bcc", "fault": "coherent twin boundary on (1 1 2)", "guest": "Y on a site of Nb", "series": ["Guests on sites of Nb at the coherent twin boundary on (1 1 2) in bcc Nb"], "definition": "A segregation energy is that of the cell with the guest at a site, less that with it at the reference, 8.8 Å from the fault's middle. A negative one means that the fault binds the guest. The crystal is mirrored across the boundary. As the clean fault relaxed, its two sides moved 0.5 Å sideways from the ideal structure's.", "method": "r²SCAN, with plane waves and PAW, in a fixed periodic cell of 156 sites, in which the faults lie 18 Å apart and the guest 9.3 Å from its images. The learned potential PET-MAD, which knows no charge, relaxed 15 starts, with the guest or its neighbours pushed off each site. r²SCAN relaxed every atom, from each ideal site, keeping each start's symmetry, with each grain's centre held sideways. The plane waves faded out smoothly about a cutoff of 330 eV, with Gaussian smearing of 0.2 eV, and energies are taken to zero width. It was relaxed on 4×4×1 k-points, and its energy is on 7×6×2 (generalised). The DFT code's search for lower electronic states ran on each final structure, on the coarser mesh, and included magnetic ones. PBEsol and RPBE repeated the main sites as single points on r²SCAN's structures, at 300 and 300 eV. The structures were scaled by 0.991 for PBEsol and 1.008 for RPBE, which brings the pure host to that functional's own volume. There is no spin–orbit coupling, and no vibration or temperature. Neighbours are listed out to 3.49 Å, or to 1.22 times the nearest one's distance if that is more.", "known_errors": "These segregation energies haven't been checked against measurements. Wider or longer cells, or denser k-meshes, moved the energies of ten substitutional solutes in nonmagnetic elemental metals by 0.005 eV (5%) on average, and at most by 0.02. Larger cells weren't tried in compounds. A search with three times the starts and no symmetry changed one of 13 cases drawn at random, none of them an interstitial, by over 0.01 eV. That was Ni in TiN, by 0.06, which can leave its site in several directions. A metal's expansion is an estimate, corrected by the finer mesh's stress and a guessed stiffness, and can differ by 0.05 Å from its relaxed structure's.", "doubts": ["Some of these results are doubtful; see the notes after them."], "segregation_energy_on_the_site_nearest_the_fault's_middle_eV": {"r2SCAN": -0.189, "PBEsol": -0.218, "RPBE": -0.204}, "agreement": "The methods agree on the sign. They span 0.029, or 14% of their mean size.", "sites": [{"height_ang": -0.68, "segregation_energy_eV": {"r2SCAN": -0.189, "PBEsol": -0.218, "RPBE": -0.204}, "r2SCAN": {"without_the_guest": {"neighbours_ang": "1 Nb at 2.805, 2 Nb at 2.842, 2 Nb at 2.861, 1 Nb at 2.908, 4 Nb at 3.060, 1 Nb at 3.242, 2 Nb at 3.380", "bader_charge_e": 0.01}, "neighbours_ang": "1 Nb at 2.914, 2 Nb at 2.961, 1 Nb at 3.003, 1 Nb at 3.009, 1 Nb at 3.029, 4 Nb at 3.120, 1 Nb at 3.314, 2 Nb at 3.408", "move_off_the_site_ang": 0.03, "bader_charge_e": 1.12, "segregation_on_the_coarser_mesh_eV": -0.18}}, {"height_ang": -2.06, "segregation_energy_eV": {"r2SCAN": -0.117, "PBEsol": -0.114, "RPBE": -0.095}, "r2SCAN": {"without_the_guest": {"neighbours_ang": "1 Nb at 2.805, 1 Nb at 2.829, 4 Nb at 2.844, 2 Nb at 2.861, 1 Nb at 3.287, 2 Nb at 3.299, 2 Nb at 3.380", "bader_charge_e": -0.03}, "neighbours_ang": "1 Nb at 2.911, 4 Nb at 2.953, 1 Nb at 2.964, 1 Nb at 3.007, 1 Nb at 3.012, 1 Nb at 3.321, 2 Nb at 3.345, 2 Nb at 3.383", "move_off_the_site_ang": 0.07, "bader_charge_e": 1.1, "segregation_on_the_coarser_mesh_eV": -0.11}}, {"height_ang": -3.38, "segregation_energy_eV": {"r2SCAN": 0.041}, "r2SCAN": {"without_the_guest": {"neighbours_ang": "2 Nb at 2.846, 1 Nb at 2.851, 2 Nb at 2.861, 2 Nb at 2.866, 1 Nb at 2.908, 1 Nb at 3.242, 2 Nb at 3.289, 2 Nb at 3.299, 1 Nb at 3.320", "bader_charge_e": 0.02}, "neighbours_ang": "1 Nb at 2.952, 2 Nb at 2.959, 1 Nb at 2.971, 2 Nb at 2.981, 1 Nb at 2.997, 1 Nb at 3.038, 1 Nb at 3.288, 2 Nb at 3.303, 2 Nb at 3.328, 1 Nb at 3.356", "move_off_the_site_ang": 0.03, "bader_charge_e": 1.11, "segregation_on_the_coarser_mesh_eV": 0.049}}, {"height_ang": -7.44, "segregation_energy_eV": {"r2SCAN": -0.034}, "r2SCAN": {"without_the_guest": {"neighbours_ang": "5 Nb at 2.859, 3 Nb at 2.866, 1 Nb at 3.295, 4 Nb at 3.304, 1 Nb at 3.319", "bader_charge_e": 0.0}, "neighbours_ang": "3 Nb at 2.980, 3 Nb at 2.983, 1 Nb at 2.994, 1 Nb at 3.011, 2 Nb at 3.321, 1 Nb at 3.337, 2 Nb at 3.343, 1 Nb at 3.348", "move_off_the_site_ang": 0.02, "bader_charge_e": 1.13, "segregation_on_the_coarser_mesh_eV": -0.04}}, {"height_ang": -8.78, "role": "the reference", "stands_at_eV": 0.0, "r2SCAN": {"without_the_guest": {"neighbours_ang": "8 Nb at 2.861, 6 Nb at 3.305", "bader_charge_e": 0.0}, "neighbours_ang": "6 Nb at 2.977, 2 Nb at 3.006, 6 Nb at 3.335", "move_off_the_site_ang": 0.0, "bader_charge_e": 1.12}}], "relaxation_volume_at_the_reference_from_the_cell's_pressure_r2SCAN_ang3": 9.3, "clean_fault_r2SCAN": {"energy_mJ_per_m2": 239, "expansion_along_the_normal_ang": 0.03, "volume_for_each_site_ang3": 18.06}, "perfect_crystal_r2SCAN": {"space_group": "Im-3m (229)", "unstrained_cell_to_which_the_indices_refer": {"a_ang": 3.304, "b_ang": 3.304, "c_ang": 3.304, "alpha": 90.0, "beta": 90.0, "gamma": 90.0}, "bulk_modulus_at_fixed_shape_and_sites_GPa": 174}, "structures_r2SCAN": {"about": "The atoms are those nearest the guest, in Å from it, with z along the fault's normal.", "cell_ang": [[0.0, -9.344, 0.0], [8.583, 4.672, 0.0], [0.0, 0.0, 35.13]], "at_a_height_of_-0.68_ang": ["Y 0.000 0.000 0.000", "Nb -0.579 0.000 2.856", "Nb 0.876 -2.403 -1.493", "Nb 0.876 2.403 -1.493", "Nb -3.002 0.000 -0.081", "Nb 3.009 0.000 0.013", "Nb -1.094 0.000 -2.825", "Nb 1.487 -2.385 1.351", "Nb 1.487 2.385 1.351", "Nb -1.475 2.371 1.396", "Nb -1.475 -2.371 1.396", "Nb 1.814 0.000 -2.773", "Nb -2.030 2.338 -1.424", "Nb -2.030 -2.338 -1.424", "Nb 2.303 0.000 2.747", "Nb -3.425 0.000 2.727", "Nb 3.699 -2.335 -1.429", "Nb 3.699 2.335 -1.429", "Nb 0.002 4.672 -0.045", "Nb 0.367 -2.346 4.076", "Nb 0.367 2.346 4.076", "Nb -0.110 -2.341 -4.121", "Nb -0.110 2.341 -4.121", "Nb -3.936 0.000 -2.762", "Nb -4.284 2.328 1.359", "Nb -4.284 -2.328 1.359"], "at_the_reference": ["Y 0.000 0.000 0.000", "Nb 0.979 -2.431 -1.411", "Nb -0.979 2.431 1.411", "Nb 0.979 2.431 -1.411", "Nb -0.979 -2.431 1.411", "Nb 2.979 0.000 -0.001", "Nb -2.979 0.000 0.001", "Nb 1.000 0.000 2.834", "Nb -1.000 0.000 -2.834", "Nb 1.935 -2.343 1.373", "Nb -1.935 2.343 -1.373", "Nb 1.935 2.343 1.373", "Nb -1.935 -2.343 -1.373", "Nb 1.911 0.000 -2.734", "Nb -1.911 0.000 2.734", "Nb -3.811 2.331 1.358", "Nb 3.811 -2.331 -1.358", "Nb -3.811 -2.331 1.358", "Nb 3.811 2.331 -1.358", "Nb 0.000 4.672 0.000", "Nb 3.827 0.000 2.720", "Nb -3.827 0.000 -2.720", "Nb 0.015 -2.342 4.095", "Nb -0.015 -2.342 -4.095", "Nb 0.015 2.342 4.095", "Nb -0.015 2.342 -4.095"]}, "notes_on_the_results": {"doubts": ["The two farthest sites differ by 0.034 eV, or 18% of the largest energy near the fault, so the reference is that uncertain."]}, "run_times": ["r²SCAN relaxation of the perfect crystal, in the DFT code (1 atoms): 10 s on 8 vCPUs (AMD EPYC).", "a search of a boundary's structures on the learned potential PET-MAD (26 atoms): 52 s on 16 vCPUs (AMD EPYC).", "r²SCAN relaxation of a fault, with single points of it and of the perfect crystal, in the DFT code (26 atoms): 2,596 s on 16 vCPUs (Intel Xeon).", "a search of a guest's sites and forms on the learned potential PET-MAD (156 atoms): 32 s on 16 vCPUs (Intel Xeon).", "r²SCAN runs of the wide cell without a guest, in the DFT code, 2 runs (156 atoms): 195 to 1,792 s each on 16 vCPUs (AMD EPYC 9755).", "r²SCAN relaxation and single point of a guest at one site, in the DFT code, 5 runs (156 atoms): 828 to 1,542 s each on 32 vCPUs (AMD EPYC, AMD EPYC 9755).", "PBEsol search for the perfect crystal's volume, in the DFT code (1 atoms): 4 s on 8 vCPUs (AMD EPYC).", "PBEsol single points on r²SCAN's structures, in the DFT code, 3 runs (156 atoms): 878 to 1,021 s each on 16 vCPUs (AMD EPYC 9755, Intel Xeon).", "RPBE search for the perfect crystal's volume, in the DFT code (1 atoms): 4 s on 8 vCPUs (AMD EPYC).", "RPBE single points on r²SCAN's structures, in the DFT code, 3 runs (156 atoms): 988 to 1,438 s each on 16 vCPUs (AMD EPYC, Intel Xeon)."]}